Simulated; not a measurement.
{"material": "P2/c InNbO₄(110) on F-43m CdSe(110)", "family": "junctions of semiconductors and insulators", "design": {"substrate": "CdSe F-43m", "film": "InNbO4", "fit": 1}, "method": "One abrupt interface between two stoichiometric slabs in vacuum, at 0 K, with the film strained to the substrate. Indices are on the axes of each space group's standard setting. Each crystal was relaxed beforehand in r²SCAN+rVV10 in VASP. The learned potential PET-MAD ranked its faces and endings, and with D3 chose the arrangement, and but for magnetic metals and some other magnets set the film's thinning and inner displacements and each slab's far face, which DFT holds as they are. r²SCAN+rVV10 in our DFT code (PAW, 480 eV, dipole correction) relaxed up to 6 Å on each side of the interface, and the same atoms of each slab alone, for up to three pairs of endings. The values are those of the pair with the highest work of separation less the cost of its two cuts, which is the potential's less what the bare slabs gain in DFT. Band edges are those of the unstrained bulk crystals in HSE06, plus any spin–orbit shift from r²SCAN in VASP, lined up by the atoms' potentials in each slab's middle, and followed to the interface along any field there.", "check_against_measurements": {"summary": "The valence offsets were compared with published measurements on 103 pairs, whatever face was measured, and the conduction offsets on 40, many of them derived from measured gaps. They were 0.91 and 0.93 eV off (root mean square). Half of the valence offsets were within 0.38 eV, but 19 missed by over 1 eV, and the worst by 3.9 eV. Sorted afterwards, those with a face that is said to be made neutral by a partly filled plane, or with a warning of a field, did no better than predicting no change, and those with a gap of over 6 eV were about 1.2 eV off. The work and the dipole are unchecked. About a fifth of the library was added after this comparison: most of its magnets, ordered alloys and semimetals, every crystal of over 24 atoms, and those with Pr, Nd or a noble gas.", "properties": {"valence offset": {"bar": "missed, with a mean error in a change of 0.92 eV, against a bar of 0.35 and 1.76 for predicting no change", "least_change_taken_as_resolved": "0.95 eV"}, "conduction offset": {"bar": "missed, with a mean error in a change of 0.70 eV, against a bar of 0.35 and 1.42 for predicting no change", "least_change_taken_as_resolved": "0.95 eV"}}}, "known_limit": "Our DFT code often warns that a k-mesh, which is shifted off Γ, lacks the crystal's symmetry. For 107 bulk crystals with that warning, the HSE06 gaps were within 0.1 eV of VASP's. Its effect on the slabs is untested.", "warnings": ["Nothing tests how far the two crystals would react in time, or whether this interface could be grown. Other faces, endings or oxygen contents can give very different values."], "caution": "Some of these results are doubtful; see the notes after them.", "substrate": {"formula": "CdSe", "space_group": "F-43m", "lattice_lengths_A": [6.111, 6.111, 6.111], "face": "(110)", "cells_in_the_ending": 1, "outer_planes_before_relaxing": "CdSe, CdSe at 2.2 Å", "on_the_relaxed_bare_face": "each element's outermost atom lies at a depth of 0.0 Å for Se and 0.7 Å for Cd", "hse06_gap_eV": 1.39, "r2scan_rvv10_gap_without_spin_orbit_coupling_eV": 1.01, "spin_orbit_coupling_included": true, "bare_ionisation_energy_eV": 6.18, "bare_electron_affinity_eV": 4.79}, "film": {"formula": "InNbO4", "space_group": "P2/c", "lattice_lengths_A": [4.849, 5.783, 5.146], "face": "(110)", "cells_in_the_ending": 1, "outer_planes_before_relaxing": "InNbO₂, O₂ at 0.8 Å, O₂ at 2.0 Å, InNbO₂ at 2.7 Å", "on_the_relaxed_bare_face": "each element's outermost atom lies at a depth of 0.0 Å for O, 0.7 Å for In and 0.7 Å for Nb", "note": "The lattice lengths are the unstrained crystal's, and the bare levels the strained film's.", "hse06_gap_eV": 4.87, "r2scan_rvv10_gap_without_spin_orbit_coupling_eV": 3.82, "spin_orbit_coupling_included": true, "bare_ionisation_energy_eV": 8.14, "bare_electron_affinity_eV": 3.27}, "fit": "2 cells of InNbO₄(110) on 3 of CdSe(110), with [1-10] along [1-1-2], in 79.2 Å² and 186 atoms; the film is strained by +2.9% and −0.9% in the plane and −0.8% along its normal", "values": {"valence_offset_eV": -2.14, "conduction_offset_eV": 1.34, "work_of_separation_J_per_m2": 0.52, "shortest_distance_across_A": 2.24, "interface_dipole_eV": -0.19, "alignment": "straddling (type I), with the lower conduction edge in CdSe and the higher valence edge in CdSe"}, "standard_errors": {}, "definitions": {"valence_offset_eV": "The film's valence edge less the substrate's.", "conduction_offset_eV": "The film's conduction edge less the substrate's.", "work_of_separation_J_per_m2": "The energy to part the interface into two relaxed slabs, with the film still strained.", "shortest_distance_across_A": "The shortest distance between an atom of the substrate and one of the film.", "interface_dipole_eV": "How far joining raises the film's levels against the substrate's, from where a common vacuum level puts them."}, "search": ["the learned potential PET-MAD, with D3's dispersion, relaxed 32 placings, and has a work of separation of 0.47 J/m² for this one", "CdSe ends, before relaxing and in one cell of its face, in CdSe, CdSe at 2.2 Å", "InNbO₄ ends, before relaxing and in one cell of its face, in InNbO₂, O₂ at 0.8 Å, O₂ at 2.0 Å, InNbO₂ at 2.7 Å"], "other_endings": [], "bonding": "shortest distance across 2.24 Å (O–Cd, the film's atom first); contacts within 1.17 times their covalent radii and 0.7 Å of both atoms' shortest: O–Cd 3.8 per nm² at 2.24–2.33 Å, In–Se 1.3 per nm² at 2.65 Å, Nb–Se 1.3 per nm² at 2.72 Å", "structure": {"cell_A": [[4.321, 6.111, 0.0], [-8.642, 6.111, 0.0], [0.0, 0.0, 56.0]], "symbols": "Cd Se Cd Se Cd Se Cd Se Cd Se Cd Se Cd Se Cd Se Cd Se Cd Se Cd Se Cd Se Cd Se Cd Se Cd Se Cd Se Cd Se Cd Se Cd Se Cd Se Cd Se Cd Se Cd Se Cd Se Cd Se Cd Se Cd Se Cd Se Cd Se Cd Se Cd Se Cd Se Cd Se O O Nb In O O O O In Nb O O O O Nb In O O O O In Nb O O O O Nb In O O O O In Nb O O O O Nb In O O O O In Nb O O O O Nb In O O O O In Nb O O O O Nb In O O O O In Nb O O O O Nb In O O O O In Nb O O O O Nb In O O O O In Nb O O O O Nb In O O O O In Nb O O O O Nb In O O O O In Nb O O", "substrate_atoms": 66, "positions_from_the_learned_potential_A": [[-4.32, 6.59, 7.81], [-2.15, 7.8, 7.08], [-2.16, 9.18, 9.31], [-4.32, 10.71, 9.48], [-4.32, 6.15, 11.63], [-2.16, 7.68, 11.54], [-2.16, 9.17, 13.74], [-4.32, 10.69, 13.74], [-4.32, 6.11, 15.9], [-2.16, 7.64, 15.9], [-2.16, 9.17, 18.06], [-4.32, 10.69, 18.06], [-4.32, 6.11, 20.22], [-2.16, 7.64, 20.22], [-2.16, 9.17, 22.38], [-4.32, 10.69, 22.38], [-4.29, 6.11, 24.55], [-2.16, 7.68, 24.56], [-2.2, 9.21, 26.73], [-4.26, 10.9, 26.76], [-3.88, 6.03, 28.93], [-2.04, 7.88, 28.92], [0.0, 0.48, 7.81], [-6.48, 7.8, 7.08], [2.17, 3.07, 9.31], [0.0, 4.6, 9.48], [0.01, 0.04, 11.63], [-6.48, 7.68, 11.54], [2.16, 3.06, 13.74], [-0.0, 4.58, 13.74], [0.0, 0.0, 15.9], [-6.48, 7.64, 15.9], [2.16, 3.06, 18.06], [-0.0, 4.58, 18.06], [-0.0, 0.0, 20.22], [-6.48, 7.64, 20.22], [2.16, 3.06, 22.38], [-0.0, 4.58, 22.38], [0.02, 0.06, 24.51], [-6.44, 7.66, 24.51], [-6.29, 9.32, 26.58], [-0.05, 4.33, 26.54], [0.13, 0.49, 28.73], [-6.13, 7.59, 28.52], [0.0, 6.59, 7.81], [-2.15, 1.69, 7.08], [-2.16, 3.07, 9.31], [-4.32, 4.6, 9.48], [0.01, 6.15, 11.63], [-2.16, 1.57, 11.54], [-2.16, 3.06, 13.74], [-4.32, 4.58, 13.74], [0.0, 6.11, 15.9], [2.16, 7.64, 15.9], [-2.16, 3.06, 18.06], [-4.32, 4.58, 18.06], [0.0, 6.11, 20.22], [-2.16, 1.53, 20.22], [-2.16, 3.06, 22.38], [-4.32, 4.58, 22.38], [-0.05, 6.1, 24.53], [2.12, 7.61, 24.56], [-2.35, 2.99, 26.76], [-4.34, 4.63, 26.72], [-0.24, 6.15, 28.3], [1.99, 7.52, 28.94], [1.06, 3.04, 48.85], [2.96, 6.6, 48.92], [-0.35, 1.93, 48.19], [2.08, 4.78, 48.26], [-5.85, 6.28, 47.77], [-4.68, 10.3, 47.64], [0.23, 1.16, 46.59], [1.0, 5.13, 46.5], [-6.4, 6.89, 45.86], [-4.19, 9.91, 45.93], [-2.56, 10.85, 45.68], [-6.1, 8.95, 45.67], [3.29, 5.07, 44.89], [-0.26, 3.19, 44.85], [1.39, 4.09, 44.63], [-0.81, 1.03, 44.61], [-3.74, 8.87, 44.09], [-7.4, 6.89, 43.94], [1.93, 3.54, 42.92], [-1.7, 1.54, 42.77], [-4.64, 9.41, 42.25], [-6.8, 6.35, 42.23], [-5.17, 7.27, 42.03], [-4.39, 11.49, 41.99], [0.68, 1.49, 41.18], [1.46, 5.7, 41.15], [3.1, 6.62, 40.95], [0.93, 3.56, 40.93], [-6.34, 5.32, 40.41], [-5.64, 9.43, 40.26], [3.67, 6.09, 39.23], [0.05, 4.1, 39.08], [-7.22, 5.85, 38.56], [-5.06, 8.9, 38.55], [-3.43, 9.83, 38.34], [-6.97, 7.93, 38.31], [2.42, 4.04, 37.5], [-1.12, 2.14, 37.46], [0.52, 3.06, 37.26], [2.67, 6.12, 37.24], [-4.6, 7.87, 36.73], [-8.22, 5.87, 36.57], [1.09, 2.54, 35.53], [1.77, 6.63, 35.39], [-5.5, 8.36, 34.87], [-3.33, 11.42, 34.88], [-6.03, 6.25, 34.63], [-5.25, 10.41, 34.56], [-0.18, 0.4, 33.8], [0.51, 4.66, 33.72], [2.17, 5.57, 33.6], [0.02, 2.48, 33.58], [-2.81, 10.38, 33.05], [-6.64, 8.3, 32.83], [2.61, 5.23, 31.86], [-0.9, 2.94, 31.75], [-4.08, 10.75, 31.49], [-5.98, 7.56, 31.23], [-4.71, 8.9, 30.9], [-7.61, 6.36, 30.76], [-3.26, 6.09, 48.85], [-1.36, 9.66, 48.92], [-4.67, 4.98, 48.19], [-2.24, 7.84, 48.26], [-1.53, 3.22, 47.77], [-0.36, 7.24, 47.64], [-4.09, 4.21, 46.59], [-3.32, 8.19, 46.5], [-2.08, 3.84, 45.86], [0.13, 6.86, 45.93], [1.76, 7.8, 45.68], [-1.78, 5.89, 45.67], [-1.03, 8.13, 44.89], [-4.58, 6.25, 44.85], [-2.93, 7.15, 44.63], [-5.13, 4.09, 44.61], [0.58, 5.81, 44.09], [-3.08, 3.84, 43.94], [-2.39, 6.6, 42.92], [-6.02, 4.6, 42.77], [-0.32, 6.35, 42.25], [-2.48, 3.3, 42.23], [-0.85, 4.22, 42.03], [-0.07, 8.43, 41.99], [-3.64, 4.54, 41.18], [-2.86, 8.75, 41.15], [-1.23, 9.68, 40.95], [-3.39, 6.62, 40.93], [-2.02, 2.27, 40.41], [-1.32, 6.38, 40.26], [-0.65, 9.15, 39.23], [-4.28, 7.15, 39.08], [-2.9, 2.8, 38.56], [-0.74, 5.85, 38.55], [0.89, 6.77, 38.34], [-2.65, 4.87, 38.31], [-1.9, 7.09, 37.5], [-5.44, 5.2, 37.46], [-3.81, 6.12, 37.26], [-1.65, 9.17, 37.24], [-0.27, 4.82, 36.73], [-3.9, 2.82, 36.57], [-3.24, 5.6, 35.54], [-2.54, 9.69, 35.41], [-1.18, 5.33, 34.92], [0.97, 8.4, 34.86], [-1.71, 3.19, 34.67], [-0.93, 7.41, 34.68], [-4.47, 3.55, 33.84], [-3.74, 7.76, 33.74], [-2.04, 8.61, 33.56], [-4.24, 5.61, 33.58], [1.38, 7.35, 33.03], [-2.2, 5.39, 32.96], [-1.31, 8.16, 31.94], [-4.92, 6.15, 31.64], [0.54, 7.59, 31.15], [-1.52, 4.62, 31.38], [-0.17, 5.66, 30.59], [-2.91, 4.46, 30.22]], "relaxed_positions_A": [[-4.32, 6.59, 7.81], [-2.15, 7.8, 7.08], [-2.16, 9.18, 9.31], [-4.32, 10.71, 9.48], [-4.32, 6.15, 11.63], [-2.16, 7.68, 11.54], [-2.16, 9.17, 13.74], [-4.32, 10.69, 13.74], [-4.32, 6.11, 15.9], [-2.16, 7.64, 15.9], [-2.16, 9.17, 18.06], [-4.32, 10.69, 18.06], [-4.32, 6.11, 20.22], [-2.16, 7.64, 20.22], [-2.16, 9.17, 22.38], [-4.32, 10.69, 22.38], [-4.29, 6.11, 24.54], [-2.17, 7.68, 24.56], [-2.21, 9.22, 26.72], [-4.26, 10.92, 26.78], [-3.88, 6.02, 28.96], [-2.04, 7.89, 28.93], [0.0, 0.48, 7.81], [-6.48, 7.8, 7.08], [2.17, 3.07, 9.31], [0.0, 4.6, 9.48], [0.01, 0.04, 11.63], [-6.48, 7.68, 11.54], [2.16, 3.06, 13.74], [0.0, 4.58, 13.74], [0.0, 0.0, 15.9], [-6.48, 7.64, 15.9], [2.16, 3.06, 18.06], [0.0, 4.58, 18.06], [0.0, 0.0, 20.22], [-6.48, 7.64, 20.22], [2.16, 3.06, 22.38], [0.0, 4.58, 22.38], [0.03, 0.05, 24.51], [-6.44, 7.67, 24.52], [-6.29, 9.33, 26.58], [-0.05, 4.34, 26.54], [0.12, 0.54, 28.74], [-6.12, 7.6, 28.52], [0.0, 6.59, 7.81], [-2.15, 1.69, 7.08], [-2.16, 3.07, 9.31], [-4.32, 4.6, 9.48], [0.01, 6.15, 11.63], [-2.16, 1.57, 11.54], [-2.16, 3.06, 13.74], [-4.32, 4.58, 13.74], [0.0, 6.11, 15.9], [2.16, 7.64, 15.9], [-2.16, 3.06, 18.06], [-4.32, 4.58, 18.06], [0.0, 6.11, 20.22], [-2.16, 1.53, 20.22], [-2.16, 3.06, 22.38], [-4.32, 4.58, 22.38], [-0.05, 6.1, 24.53], [2.12, 7.6, 24.55], [-2.35, 3.0, 26.72], [-4.34, 4.63, 26.72], [-0.23, 6.15, 28.31], [1.99, 7.55, 28.93], [1.06, 3.01, 48.86], [2.95, 6.57, 48.93], [-0.35, 1.9, 48.2], [2.08, 4.75, 48.27], [-5.85, 6.25, 47.78], [-4.69, 10.27, 47.65], [0.23, 1.13, 46.6], [1.0, 5.1, 46.5], [-6.4, 6.86, 45.87], [-4.19, 9.88, 45.94], [-2.57, 10.83, 45.69], [-6.1, 8.92, 45.68], [3.29, 5.05, 44.9], [-0.26, 3.16, 44.85], [1.38, 4.06, 44.64], [-0.81, 1.01, 44.62], [-3.74, 8.84, 44.1], [-7.41, 6.86, 43.94], [1.93, 3.51, 42.93], [-1.7, 1.52, 42.78], [-4.64, 9.38, 42.26], [-6.81, 6.32, 42.24], [-5.17, 7.24, 42.04], [-4.39, 11.46, 42.0], [0.68, 1.46, 41.19], [1.46, 5.67, 41.16], [3.09, 6.59, 40.96], [0.93, 3.54, 40.94], [-6.34, 5.29, 40.42], [-5.64, 9.4, 40.27], [3.67, 6.06, 39.24], [0.04, 4.07, 39.09], [-7.22, 5.82, 38.57], [-5.07, 8.88, 38.56], [-3.43, 9.8, 38.35], [-6.97, 7.9, 38.32], [2.42, 4.01, 37.51], [-1.12, 2.11, 37.47], [0.51, 3.04, 37.27], [2.67, 6.09, 37.25], [-4.6, 7.85, 36.73], [-8.22, 5.85, 36.58], [1.08, 2.51, 35.54], [1.77, 6.61, 35.4], [-5.51, 8.34, 34.87], [-3.34, 11.39, 34.88], [-6.03, 6.22, 34.65], [-5.26, 10.4, 34.58], [-0.18, 0.38, 33.81], [0.51, 4.65, 33.72], [2.18, 5.56, 33.6], [0.02, 2.47, 33.58], [-2.82, 10.36, 33.05], [-6.63, 8.28, 32.84], [2.63, 5.2, 31.86], [-0.89, 2.93, 31.73], [-4.07, 10.73, 31.45], [-5.98, 7.55, 31.24], [-4.71, 8.88, 30.9], [-7.61, 6.38, 30.77], [-3.26, 6.07, 48.86], [-1.37, 9.63, 48.93], [-4.67, 4.95, 48.2], [-2.24, 7.81, 48.27], [-1.53, 3.2, 47.78], [-0.36, 7.22, 47.65], [-4.09, 4.18, 46.6], [-3.32, 8.16, 46.5], [-2.08, 3.81, 45.87], [0.13, 6.83, 45.94], [1.76, 7.77, 45.69], [-1.78, 5.87, 45.68], [-1.03, 8.1, 44.9], [-4.58, 6.22, 44.85], [-2.94, 7.12, 44.64], [-5.13, 4.06, 44.62], [0.58, 5.78, 44.1], [-3.09, 3.81, 43.94], [-2.39, 6.57, 42.93], [-6.02, 4.57, 42.78], [-0.32, 6.33, 42.26], [-2.49, 3.27, 42.24], [-0.85, 4.19, 42.04], [-0.07, 8.4, 42.0], [-3.64, 4.51, 41.19], [-2.86, 8.73, 41.16], [-1.23, 9.65, 40.96], [-3.39, 6.59, 40.94], [-2.02, 2.24, 40.42], [-1.32, 6.35, 40.27], [-0.65, 9.12, 39.24], [-4.28, 7.12, 39.09], [-2.9, 2.77, 38.57], [-0.74, 5.82, 38.56], [0.89, 6.74, 38.35], [-2.65, 4.84, 38.32], [-1.9, 7.07, 37.51], [-5.44, 5.17, 37.47], [-3.81, 6.09, 37.27], [-1.65, 9.14, 37.25], [-0.28, 4.79, 36.73], [-3.9, 2.79, 36.58], [-3.24, 5.57, 35.56], [-2.54, 9.67, 35.41], [-1.18, 5.31, 34.91], [0.96, 8.37, 34.87], [-1.71, 3.17, 34.68], [-0.94, 7.4, 34.69], [-4.47, 3.53, 33.85], [-3.73, 7.73, 33.75], [-2.04, 8.6, 33.56], [-4.24, 5.6, 33.58], [1.39, 7.33, 33.04], [-2.2, 5.37, 32.95], [-1.3, 8.15, 31.95], [-4.92, 6.13, 31.64], [0.56, 7.61, 31.15], [-1.51, 4.62, 31.37], [-0.17, 5.69, 30.59], [-2.9, 4.44, 30.23]], "largest_force_eV_per_A": 0.053}, "notes_on_the_results": {"warnings": ["The crystals have begun to react or mix, and the values include that. These atoms have lost at least half of their shortest bonds to their own crystal, and are bonded to the other: 1 O of InNbO₄ (from In to Cd)."]}, "run_times": ["structure search with the learned potential PET-MAD and D3 (186 atoms): 476 s on 16 vCPUs (AMD EPYC).", "r²SCAN+rVV10 potentials and edges of a bulk crystal in our DFT code, 2 runs (2 to 12 atoms): 6 to 7 s each on 16 vCPUs (AMD EPYC, Intel Xeon).", "HSE06 band edges of a bulk crystal in our DFT code, 2 runs (2 to 12 atoms): 10 to 11 s each on 16 vCPUs (AMD EPYC, Intel Xeon).", "r²SCAN+rVV10 relaxation of a slab in our DFT code, 3 runs (66 to 186 atoms): 49 to 352 s each on 16 vCPUs (AMD EPYC, Intel Xeon).", "r²SCAN+rVV10 single point of a slab in our DFT code, 3 runs (66 to 186 atoms): 53 to 341 s each on 16 vCPUs (AMD EPYC)."]}